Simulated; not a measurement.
{"property": "nucleation of a metal on a surface: a small cluster, flat against heaped", "metal": "Mg", "atoms": 4, "substrate": "bare rutile TiO₂(110)", "series": ["Mg clusters on bare rutile TiO₂(110), by the number of atoms", "Clusters of 4 atoms on bare rutile TiO₂(110), by the metal", "Clusters of 4 Mg atoms, by the substrate"], "slab": "The slab was cut from the bulk crystal, with 3 trilayers, of which the lowest is held. Its back has split water, which stands in for the crystal below. Its cell has 126 atoms. Binding on this face swings with the number of layers. The slab's highest filled level lies in its lower half, about 0.3 eV inside the upper half's gap.", "method": "Plane-wave PAW DFT, with a dipole correction, a 2×2 k-mesh and 0.03 eV of Gaussian smearing, from which the energies are extrapolated to none. r²SCAN+rVV10 (cutoff 570 eV) chose the structures. PBEsol (510 eV) and rev-vdW-DF2 (510 eV) relaxed those again wherever they give a value, with no wider search. All are on r²SCAN+rVV10's lattice. HSE06+D3(BJ) (510 eV) gives single points on r²SCAN+rVV10's structures. In the DFT code each final energy had a search for lower electronic states with collinear spins, which doesn't try every magnetic order. There is no spin–orbit, zero-point or thermal term, and no vibrations were calculated. The free atom is in each method's lowest state, which needn't be the real atom's.", "search": "The learned potentials PET-MAD-S v1.6.0 and PET-OMat-S v1.0.0 (with D3) and a third one relaxed 470 random, grown and altered starts, and any that split or came within 4.3 Å of its periodic image was dropped. r²SCAN+rVV10 at 450 eV on a 1×1 k-mesh shifted off Γ began to relax 21 of their low structures, and went on with 5, of which 2 had the full settings. A potential also chose some of the relaxations' steps, but every structure here ends on DFT's own forces (at most 0.06 eV/Å, or 0.08 in the other relaxed methods).", "definitions": "A cluster is heaped if an atom sits on top of others, or stands over 1.2 Å above one and clearly further from the slab, so an upright one counts. Any other is called flat, and can be tilted, puckered or even three-dimensional. Either may be a saddle. One under which a bond of the slab has parted counts apart, as reacted. Reactions, alloying and defects weren't searched for. But for their difference, the energies are of the lower of flat and heaped, and a positive binding is a gain.", "known_errors": "This method missed our own marks against measurements. In r²SCAN+rVV10, dimers' binding on metals had a median error of 47% (0.09 eV; always guessing the measured median gives 34%), too strong in 6 of 14, with the right sign in 10 of 11 changes over 0.1 eV. Lone atoms' binding, nearly all on metals, had a median error of 26% (0.53 eV; always guessing the measured median gives 15%), too strong in 21 of 26, with the right sign in 48 of 62 changes over 0.1 eV. Whether the flat cluster of six is the lower gave the observed wetting in 50 of 59 pairs, and wrongly said 'wets' in 9 and 'does not wet' in 0, while guessing that metals alone are wetted gets 50. No nitride, silica or passivated face was among these. A search of twice the effort from another seed, on 25 random pairs of this sort, ended over 0.1 eV lower for 8 of 129 structures and as much higher for 1 (by at most 1.2 eV, or 11% of that one's binding against free atoms). It found 6 forms that the first hadn't, and missed 3. With a denser mesh (and a metal one layer thicker) or a wider sheet, the binding per atom of 12 clusters of four against free atoms moved by at most 0.09 eV (2%). Heaped less flat moved by at most 0.11 eV (10% of its mean size), but for one case whose new search missed the lowest heap, by 2.0 eV.", "doubts": ["Some of these results are doubtful; see the notes after them."], "energies_eV": {"heaped less flat, for the whole cluster (positive if flat is lower)": {"r²SCAN+rVV10": 0.79, "PBEsol": 0.83, "rev-vdW-DF2": 0.75, "HSE06+D3(BJ)": 0.52}, "binding per atom, against lone adatoms": {"r²SCAN+rVV10": -0.12, "PBEsol": -0.2, "rev-vdW-DF2": -0.21, "HSE06+D3(BJ)": 0.3}, "binding of the last atom, against a lone adatom": {"r²SCAN+rVV10": -0.41, "PBEsol": -0.4, "rev-vdW-DF2": -0.46}, "energy per atom over the bulk metal": {"r²SCAN+rVV10": -0.53, "PBEsol": -0.42, "rev-vdW-DF2": -0.59}, "binding per atom, against free atoms": {"r²SCAN+rVV10": 2.35, "PBEsol": 2.14, "rev-vdW-DF2": 1.96, "HSE06+D3(BJ)": 2.09}, "binding against two clusters, of 2 and 2 atoms": {"r²SCAN+rVV10": -0.78, "PBEsol": -0.85, "rev-vdW-DF2": -1.02, "HSE06+D3(BJ)": -0.71}}, "agreement_on_the_sign": {"heaped less flat, for the whole cluster (positive if flat is lower)": "all 4 methods agree", "binding per atom, against lone adatoms": "the methods disagree"}, "structures_in_r²SCAN+rVV10": {"surface_cell_ang": [[10.97, 0.0], [3.31, 10.46]], "flat": {"shape": "planar", "raised_atoms": 0, "distances_between_neighbours_ang": [3.08, 3.08, 3.47, 3.68], "each_atom's_nearest_in_the_slab_ang": ["O 2.01, O 2.04, O 2.06", "O 2.01, O 2.02, O 2.02", "O 2.01, O 2.04, O 2.05", "O 2.01, O 2.02, O 2.02"], "heights_over_the_clean_slab's_highest_atom_but_H_ang": [0.9, 0.84, 0.9, 0.84], "largest_move_of_a_slab_atom_but_H_ang": 0.38, "bader_charge_e": 4.82, "atoms'_Hirshfeld_moments_muB": [-0.2, -0.2, -0.2, -0.2], "moment_of_the_cell_muB": -5.1, "work_function_eV": 3.21, "binding_within_the_cluster_lifted_off_and_frozen_eV": 0.5, "binding_of_that_frozen_cluster_to_the_slab_eV": 8.9, "distance_to_its_periodic_image_ang": 6.5, "atoms_from_its_middle_ang": ["Mg -2.27 0.49 0.03", "Mg 0.16 2.39 -0.03", "Mg -0.22 -2.31 0.03", "Mg 2.33 -0.58 -0.03"], "nearest_slab_atoms_ang": ["O 4.17 -0.80 -0.79", "O 0.50 4.22 -0.78", "O -4.12 0.83 -0.69", "O -0.45 -4.18 -0.69", "O 1.72 -2.39 -0.66", "O -1.76 2.36 -0.66", "O 0.53 1.90 -1.95", "O 1.97 -0.08 -1.96", "O -1.89 0.13 -1.94", "O -0.45 -1.84 -1.95", "Ti 0.89 -3.49 -2.12", "Ti -3.06 1.89 -2.12", "Ti -0.65 3.71 -2.24", "Ti 3.34 -1.74 -2.25", "Ti -2.43 -1.78 -2.33", "Ti 2.48 1.82 -2.33", "Ti 0.02 0.02 -2.35"]}, "heaped": {"shape": "three-dimensional", "raised_atoms": 1, "distances_between_neighbours_ang": [2.93, 2.93, 3.02, 3.14], "each_atom's_nearest_in_the_slab_ang": ["O 1.98, O 1.98, O 2.13", "O 1.95, O 2.00, O 2.03", "O 1.97, O 2.03, O 2.07", "O 3.92"], "heights_over_the_clean_slab's_highest_atom_but_H_ang": [0.96, 0.9, 0.97, 2.56], "largest_move_of_a_slab_atom_but_H_ang": 0.42, "bader_charge_e": 3.66, "atoms'_Hirshfeld_moments_muB": [-0.1, -0.1, 0.2, 0.0], "moment_of_the_cell_muB": 2.5, "work_function_eV": 3.1, "binding_within_the_cluster_lifted_off_and_frozen_eV": 0.85, "binding_of_that_frozen_cluster_to_the_slab_eV": 7.75, "distance_to_its_periodic_image_ang": 6.3, "atoms_from_its_middle_ang": ["Mg -2.42 1.51 -0.39", "Mg 0.09 -1.91 -0.45", "Mg 2.46 -0.19 -0.38", "Mg -0.13 0.60 1.21"], "nearest_slab_atoms_ang": ["O -0.35 -3.62 -1.29", "O 4.22 -0.27 -1.26", "O -1.95 3.19 -1.32", "O -4.20 1.50 -1.25", "O 1.91 -1.91 -1.29", "O -0.46 -1.18 -2.26", "O 1.91 0.54 -2.24", "O -1.90 0.80 -2.33", "Ti 0.85 -3.03 -2.72", "Ti 3.25 -1.23 -2.69", "Ti -3.13 2.47 -2.81"]}}, "states_in_HSE06+D3(BJ)": {"flat": {"moment_of_the_cell_muB": -4.0, "highest_filled_and_lowest_empty_level_on_the_mesh_from_the_vacuum_eV": [-3.01, -2.83]}, "heaped": {"moment_of_the_cell_muB": 4.0, "highest_filled_and_lowest_empty_level_on_the_mesh_from_the_vacuum_eV": [-3.1, -3.0]}, "clean slab": {"band_edges_from_the_vacuum_on_a_2x2_mesh_through_Gamma_eV": [-8.27, -4.88]}, "D3's_part_of_heaped_less_flat_which_can_jump_with_coordination_eV": 0.21}, "lone_adatom": {"binding_against_the_free_atom_eV": {"r²SCAN+rVV10": 2.47, "PBEsol": 2.34, "rev-vdW-DF2": 2.17, "HSE06+D3(BJ)": 1.8}, "in_r²SCAN+rVV10": {"each_atom's_nearest_in_the_slab_ang": ["O 1.89, O 1.89, O 1.93"], "heights_over_the_clean_slab's_highest_atom_but_H_ang": [0.8], "largest_move_of_a_slab_atom_but_H_ang": 0.47, "bader_charge_e": 1.75, "atoms'_Hirshfeld_moments_muB": [0.0], "moment_of_the_cell_muB": 0.9, "work_function_eV": 3.46}}, "free_atom's_unpaired_electrons": {"r²SCAN+rVV10": 0.0, "PBEsol": 0.0, "rev-vdW-DF2": 0.0, "HSE06+D3(BJ)": 0.0}, "bulk_metal_cohesive_energy_eV": {"r²SCAN+rVV10": 1.82, "PBEsol": 1.72, "rev-vdW-DF2": 1.37}, "clean_slab_in_r²SCAN+rVV10": {"band_edges_from_the_vacuum_on_a_2x2_mesh_through_Gamma_eV": [-7.53, -5.3]}, "other_runs": "Those of the lone adatom, the clean slab and the other references are in this pair's record of two atoms, and each smaller cluster's in its own.", "notes_on_the_results": {"doubts": ["The program questioned the state or energy of the lone adatom in HSE06+D3(BJ) (excitonic_instability), the heaped cluster of 3 in PBEsol (unconfirmed_state), the heaped cluster of 3 in rev-vdW-DF2 (unconfirmed_state) and the heaped cluster in HSE06+D3(BJ) (changed_filling, gap_may_close)."]}, "run_times": ["relaxations with a learned potential, and not DFT, 5 runs (130 atoms): 1 to 30 s each on one shared H100.", "search for a cluster's structures on the learned potential PET-MAD-S v1.6.0 (130 atoms): 732 s on 8 vCPUs (Intel Xeon).", "search for a cluster's structures on the learned potential PET-OMat-S v1.0.0 (130 atoms): 670 s on 8 vCPUs (Intel Xeon).", "r²SCAN+rVV10 points of a first look at a cluster, in the DFT code, 9 runs (130 atoms): 13 to 16 s each on one H100.", "r²SCAN+rVV10 points of a first look at a cluster (first steps chosen on PET-MAD-S v1.6.0, corrected to them), in the DFT code, 5 runs (130 atoms): 24 to 30 s each on one H100.", "r²SCAN+rVV10 points of a first look at a cluster (first steps chosen on PET-OMat-S v1.0.0, corrected to them), in the DFT code, 7 runs (130 atoms): 20 to 50 s each on one H100.", "r²SCAN+rVV10 points that relax a cluster (first steps chosen on PET-MAD-S v1.6.0, corrected to them), in the DFT code, 3 runs (130 atoms): 39 to 78 s each on one H100.", "r²SCAN+rVV10 points that relax a cluster (first steps chosen on PET-OMat-S v1.0.0, corrected to them), in the DFT code, 2 runs (130 atoms): 27 to 38 s each on one H100.", "r²SCAN+rVV10 points that relax a cluster, with the search for lower states (first steps chosen on PET-MAD-S v1.6.0, corrected to them), in the DFT code (130 atoms): 51 s on one H100.", "r²SCAN+rVV10 points that relax a cluster, with the search for lower states (first steps chosen on PET-OMat-S v1.0.0, corrected to them), in the DFT code (130 atoms): 89 s on one H100.", "PBEsol points that relax a cluster, with the search for lower states (first steps chosen on PET-MAD-S v1.6.0, corrected to them), in the DFT code (130 atoms): 61 s on one H100.", "rev-vdW-DF2 points that relax a cluster, with the search for lower states (first steps chosen on PET-MAD-S v1.6.0, corrected to them), in the DFT code (130 atoms): 71 s on one H100.", "HSE06+D3(BJ) single point of a cluster on its slab, with the search for lower states, in the DFT code, 2 runs (130 atoms): 181 to 355 s each on one H100.", "r²SCAN+rVV10 single points of a cluster lifted off its slab, with the search for lower states, in the DFT code, 2 runs (4 atoms): 13 to 16 s each on one H100.", "PBEsol points that relax a cluster, with the search for lower states (first steps chosen on PET-OMat-S v1.0.0, corrected to them), in the DFT code (130 atoms): 62 s on one H100.", "rev-vdW-DF2 points that relax a cluster, with the search for lower states (first steps chosen on PET-OMat-S v1.0.0, corrected to them), in the DFT code (130 atoms): 60 s on one H100."]}